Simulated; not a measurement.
{"material": "C2/m TaAs₂(20-1) on I-42d SiO₂(001)", "family": "metals on semiconductors and insulators", "design": {"substrate": "SiO2 I-42d", "film": "TaAs2", "fit": 1}, "method": "One abrupt interface between two stoichiometric slabs in vacuum, at 0 K, with the film strained to the substrate. Indices are on the axes of each space group's standard setting. Each crystal was relaxed beforehand in r²SCAN+rVV10 in VASP. The learned potential PET-MAD ranked its faces and endings, and with D3 chose the arrangement, and but for magnetic metals and some other magnets set the film's thinning and inner displacements and each slab's far face, which DFT holds as they are. r²SCAN+rVV10 in our DFT code (PAW, 480 eV, dipole correction) relaxed up to 6 Å on each side of the interface, and the same atoms of each slab alone, for up to three pairs of endings. The values are those of the pair with the highest work of separation less the cost of its two cuts, which is the potential's less what the bare slabs gain in DFT. Band edges are those of the unstrained bulk crystals in HSE06, plus any spin–orbit shift from r²SCAN in VASP, lined up by the atoms' potentials in each slab's middle, and followed to the interface along any field there.", "check_against_measurements": {"summary": "The barriers were compared with published measurements on 249 pairs, whatever face was measured and with a pair's two barriers related by its measured gap, and were 0.45 eV off for electrons and 0.53 for holes (root mean square), with the largest misses on wide gaps. Their differences between two substrates under one metal beat predicting none, though for electrons only narrowly without the gaps of over 5 eV, but those between two metals on one substrate didn't: they were 0.44 eV off against 0.38, though 70% of those measured at 0.2 eV or more had the right sign. The works were compared with those of 62 pairs, mostly from liquid drops on ceramics or glass and then raised by 28% (the median by which the solid metals' calculated surface energies exceed their liquids' measured surface tensions), and were 0.76 J/m² too high on average, most of all on nitrides, SiC and diamond, and their differences were worse than predicting none (1.04 against 0.54 J/m²). The dipole is unchecked. Where two metals' barriers were calculated to differ by 0.65 eV or more, the measured difference was typically a third of that, so a ranking of metals is the calculation's, and may not hold in real contacts. The 25 electron barriers that were calculated at 0.6 eV or less, with 1.5 eV or more for holes, were 0.5 eV too low on average. About a fifth of the library was added after this comparison: most of its magnets, ordered alloys and semimetals, every crystal of over 24 atoms, and those with Pr, Nd or a noble gas. Eleven electron barriers with those metals, seven of them Cr's, were then 0.77 eV off, or 0.43 without Cr on BN, which was 2.2 eV too low. Three more were stopped unfinished.", "properties": {"electron barrier": {"bar": "missed, with an error in a change of substrate of 0.63 eV, against a bar of 0.40 and 1.31 for predicting no change", "least_change_taken_as_resolved": "0.65 eV"}, "hole barrier": {"bar": "missed, with an error in a change of substrate of 0.80 eV, against a bar of 0.40 and 1.71 for predicting no change", "least_change_taken_as_resolved": "0.8 eV"}}, "failed": {"a barrier's change between two metals on one substrate": "an error of 0.44 eV, against a bar of 0.40 and 0.38 for predicting no change", "work of separation": "an error in a change of 1.04 J/m², against a bar of 0.45 and 0.54 for predicting no change"}}, "known_limit": "Against measurements of liquid metals on crystals with a gap, this method's works of separation did worse than predicting no change. They are those of ideal, clean faces, and can be many times the measured ones, above all on diamond, SiC and nitrides. Our DFT code often warns that a k-mesh, which is shifted off Γ, lacks the crystal's symmetry. For 107 bulk crystals with that warning, the HSE06 gaps were within 0.1 eV of VASP's. Its effect on the slabs is untested.", "warnings": ["Nothing tests how far the two crystals would react in time, or whether this interface could be grown. Other faces, endings or oxygen contents can give very different values."], "caution": "Some of these results are doubtful; see the notes after them.", "substrate": {"formula": "SiO2", "space_group": "I-42d", "lattice_lengths_A": [4.886, 4.886, 7.298], "face": "(001)", "cells_in_the_ending": 1, "outer_planes_before_relaxing": "O, Si at 0.9 Å, O₂ at 1.8 Å, Si at 2.7 Å (the cut goes through a plane of O₂, and leaves it partly filled, with O)", "on_the_relaxed_bare_face": "each element's outermost atom lies at a depth of 0.0 Å for O and 1.1 Å for Si", "hse06_gap_eV": 7.83, "r2scan_rvv10_gap_without_spin_orbit_coupling_eV": 6.53, "spin_orbit_coupling_included": false, "bare_ionisation_energy_eV": 11.62, "bare_electron_affinity_eV": 3.79}, "film": {"formula": "TaAs2", "space_group": "C2/m", "lattice_lengths_A": [9.348, 3.406, 7.78], "face": "(20-1)", "cells_in_the_ending": 1, "outer_planes_before_relaxing": "As₂, Ta at 0.8 Å, Ta at 1.9 Å, As₂ at 2.6 Å", "on_the_relaxed_bare_face": "each element's outermost atom lies at a depth of 0.0 Å for As and 0.9 Å for Ta", "note": "The lattice lengths are the unstrained crystal's, and the bare levels the strained film's.", "bare_work_function_eV": 5.11}, "fit": "4 cells of TaAs₂(20-1) on 4 of SiO₂(001), with [010] along [110], in 95.5 Å² and 192 atoms; the film is strained by +1.6% and +1.4% in the plane and −0.4% along its normal", "values": {"electron_barrier_eV": 3.25, "hole_barrier_eV": 4.57, "work_of_separation_J_per_m2": 1.32, "shortest_distance_across_A": 1.86, "interface_dipole_eV": -1.93}, "standard_errors": {}, "definitions": {"electron_barrier_eV": "The substrate's conduction edge less the Fermi level.", "hole_barrier_eV": "The Fermi level less the substrate's valence edge.", "work_of_separation_J_per_m2": "The energy to part the interface into two relaxed slabs, with the film still strained.", "shortest_distance_across_A": "The shortest distance between an atom of the substrate and one of the film.", "interface_dipole_eV": "How far joining raises the film's levels against the substrate's, from where a common vacuum level puts them."}, "search": ["the learned potential PET-MAD, with D3's dispersion, relaxed 32 placings, and has a work of separation of 1.38 J/m² for this one", "SiO₂ ends, before relaxing and in one cell of its face, in O, Si at 0.9 Å, O₂ at 1.8 Å, Si at 2.7 Å (the cut goes through a plane of O₂, and leaves it partly filled, with O)", "TaAs₂ ends, before relaxing and in one cell of its face, in As₂, Ta at 0.8 Å, Ta at 1.9 Å, As₂ at 2.6 Å"], "other_endings": [], "bonding": "shortest distance across 1.86 Å (As–O, the film's atom first); contacts within 1.17 times their covalent radii and 0.7 Å of both atoms' shortest: As–O 1.0 per nm² at 1.86 Å, Ta–O 2.1 per nm² at 1.98–2.02 Å, As–Si 3.1 per nm² at 2.38–2.42 Å", "structure": {"cell_A": [[4.886, 4.886, 0.0], [-9.771, 9.771, 0.0], [0.0, 0.0, 44.8]], "symbols": "O Si O O Si O O Si O O Si O O Si O O Si O O Si O O Si O O Si O O Si O O Si O O Si O O Si O O Si O O Si O O Si O O Si O O Si O O Si O O Si O O Si O O Si O O Si O O Si O O Si O O Si O O Si O O Si O O Si O O Si O O Si O O Si O O Si O O Si O O Si O O Si O O Si O O Si O O Si O O Si O As As Ta Ta As As As As Ta Ta As As As As Ta Ta As As As As Ta Ta As As As As Ta Ta As As As As Ta Ta As As As As Ta Ta As As As As Ta Ta As As As As Ta Ta As As As As Ta Ta As As As As Ta Ta As As As As Ta Ta As As", "substrate_atoms": 120, "positions_from_the_learned_potential_A": [[-2.71, 8.05, 6.87], [-2.2, 9.16, 7.75], [-0.68, 9.41, 8.17], [-3.1, 5.3, 8.61], [-4.55, 5.08, 9.29], [-0.26, 6.45, 9.91], [-4.33, 8.88, 10.47], [-4.83, 7.49, 11.1], [-3.69, 6.84, 12.03], [-1.26, 7.82, 11.97], [-2.44, 7.33, 12.93], [-2.97, 8.55, 13.85], [-1.92, 6.11, 13.85], [-2.44, 9.77, 14.76], [-1.22, 9.24, 15.67], [-3.66, 5.41, 15.67], [-4.89, 4.89, 16.58], [-0.53, 6.11, 17.49], [-4.36, 8.55, 17.49], [-4.89, 7.33, 18.41], [-3.62, 6.78, 19.23], [-1.18, 7.71, 19.47], [-2.54, 7.35, 20.26], [-3.1, 8.7, 20.97], [-2.45, 6.23, 21.41], [-2.61, 9.72, 22.12], [-1.31, 9.12, 22.84], [-3.68, 4.65, 23.29], [-0.12, 8.82, 23.87], [-5.09, 7.8, 24.64], [-7.59, 8.05, 6.87], [-7.09, 9.16, 7.75], [-5.57, 9.41, 8.17], [-3.1, 10.19, 8.61], [-4.55, 9.97, 9.29], [-5.14, 6.45, 9.91], [-4.33, 13.77, 10.47], [-4.83, 12.38, 11.1], [-3.69, 11.72, 12.03], [-6.14, 7.82, 11.97], [-2.44, 12.21, 12.93], [-7.86, 8.55, 13.85], [-1.92, 10.99, 13.85], [-7.33, 9.77, 14.76], [-6.11, 9.24, 15.67], [-3.66, 10.3, 15.67], [-4.89, 9.77, 16.58], [-5.41, 6.11, 17.49], [-4.36, 13.44, 17.49], [-4.89, 12.21, 18.41], [-3.68, 11.63, 19.31], [-6.08, 7.71, 19.44], [-2.53, 12.21, 20.27], [-8.0, 8.67, 20.95], [-2.24, 11.14, 21.45], [-7.34, 9.83, 21.84], [-6.19, 9.17, 22.74], [-3.74, 9.84, 23.3], [-5.11, 9.23, 23.91], [-3.92, 13.28, 24.37], [2.18, 3.16, 6.87], [2.69, 4.27, 7.75], [4.2, 4.53, 8.17], [-7.98, 10.19, 8.61], [-9.44, 9.97, 9.29], [-5.14, 11.33, 9.91], [0.55, 4.0, 10.47], [0.06, 2.61, 11.1], [1.2, 1.95, 12.03], [-6.14, 12.7, 11.97], [2.44, 2.44, 12.93], [1.92, 3.66, 13.85], [-6.8, 10.99, 13.85], [2.44, 4.89, 14.76], [3.66, 4.36, 15.67], [-8.55, 10.3, 15.67], [0.0, 0.0, 16.58], [-5.41, 10.99, 17.49], [0.53, 3.66, 17.49], [-0.0, 2.44, 18.41], [1.18, 2.06, 19.44], [-6.12, 12.83, 19.24], [-7.25, 12.28, 20.23], [2.27, 3.61, 21.37], [-6.65, 10.96, 20.93], [2.73, 5.02, 22.02], [3.78, 4.8, 23.25], [-8.47, 10.51, 22.78], [-9.4, 9.85, 23.93], [0.66, 4.55, 24.75], [-2.71, 3.16, 6.87], [-2.2, 4.27, 7.75], [-0.68, 4.53, 8.17], [1.79, 5.3, 8.61], [0.33, 5.08, 9.29], [-0.26, 1.56, 9.91], [0.55, 8.88, 10.47], [0.06, 7.49, 11.1], [1.2, 6.84, 12.03], [-1.26, 2.93, 11.97], [2.44, 7.33, 12.93], [-2.97, 3.66, 13.85], [2.97, 6.11, 13.85], [-2.44, 4.89, 14.76], [-1.22, 4.36, 15.67], [1.22, 5.41, 15.67], [0.0, 4.89, 16.58], [-0.53, 1.22, 17.49], [0.53, 8.55, 17.49], [-0.0, 7.33, 18.41], [1.24, 6.83, 19.33], [-1.26, 3.06, 19.19], [-2.35, 2.41, 20.16], [-2.73, 3.57, 21.22], [3.27, 6.04, 20.89], [-2.5, 4.82, 22.19], [-1.08, 4.81, 22.96], [1.39, 5.74, 22.55], [0.19, 5.56, 23.59], [-0.1, 7.16, 24.0], [-3.34, 12.92, 37.93], [3.77, 5.82, 37.71], [-5.89, 13.03, 37.06], [2.23, 7.35, 36.05], [2.39, 4.74, 35.46], [-4.05, 13.63, 35.18], [2.04, 7.54, 33.32], [2.9, 4.22, 33.1], [-4.25, 13.83, 32.51], [1.42, 5.71, 31.42], [4.04, 5.54, 30.82], [-4.85, 11.99, 30.59], [1.27, 5.85, 28.74], [4.61, 5.03, 28.49], [-5.05, 12.18, 27.88], [3.12, 6.56, 26.95], [3.22, 3.96, 26.39], [-3.22, 12.74, 26.01], [-2.12, 4.37, 37.93], [-4.78, 7.04, 37.71], [0.22, 9.36, 37.06], [-6.32, 8.58, 36.05], [-1.27, 10.85, 35.46], [-2.83, 5.08, 35.18], [-6.51, 8.76, 33.32], [-0.76, 10.33, 33.1], [-3.03, 5.28, 32.51], [-2.24, 11.82, 31.42], [-4.51, 6.76, 30.82], [1.24, 8.35, 30.63], [-2.42, 12.01, 28.66], [-4.03, 6.3, 28.47], [1.07, 8.64, 27.99], [-5.4, 7.72, 26.66], [-0.44, 9.87, 26.01], [-2.05, 4.19, 26.08], [-5.79, 10.48, 37.93], [1.33, 3.38, 37.71], [-8.33, 10.58, 37.06], [-0.22, 4.91, 36.05], [-0.05, 2.3, 35.46], [-6.5, 11.19, 35.18], [-0.4, 5.1, 33.32], [0.46, 1.78, 33.1], [-6.69, 11.39, 32.51], [-1.02, 3.27, 31.42], [1.59, 3.1, 30.82], [-7.3, 9.55, 30.58], [-1.2, 3.44, 28.76], [2.09, 2.56, 28.39], [-7.48, 9.74, 27.77], [0.59, 4.05, 26.67], [0.69, 1.39, 25.91], [-5.57, 10.36, 25.93], [0.32, 6.82, 37.93], [-2.34, 9.48, 37.71], [-2.22, 6.92, 37.06], [-3.88, 11.02, 36.05], [-3.72, 8.41, 35.46], [-0.39, 7.53, 35.18], [-4.07, 11.21, 33.32], [-3.21, 7.89, 33.1], [-0.59, 7.72, 32.51], [-4.69, 9.37, 31.42], [-2.07, 9.21, 30.82], [-1.21, 5.89, 30.63], [-4.89, 9.57, 28.7], [-1.55, 8.68, 28.5], [-1.4, 6.0, 27.97], [-3.02, 10.18, 26.87], [-2.77, 7.63, 26.4], [0.57, 6.72, 26.44]], "relaxed_positions_A": [[-2.71, 8.05, 6.87], [-2.2, 9.16, 7.75], [-0.68, 9.41, 8.17], [-3.1, 5.3, 8.61], [-4.55, 5.08, 9.29], [-0.26, 6.45, 9.91], [-4.33, 8.88, 10.47], [-4.83, 7.49, 11.1], [-3.69, 6.84, 12.03], [-1.26, 7.82, 11.97], [-2.44, 7.33, 12.93], [-2.97, 8.55, 13.85], [-1.92, 6.11, 13.85], [-2.44, 9.77, 14.76], [-1.22, 9.24, 15.67], [-3.66, 5.41, 15.67], [-4.89, 4.89, 16.58], [-0.53, 6.11, 17.49], [-4.36, 8.55, 17.49], [-4.89, 7.33, 18.41], [-3.61, 6.79, 19.21], [-1.18, 7.72, 19.46], [-2.54, 7.36, 20.26], [-3.09, 8.72, 20.96], [-2.47, 6.24, 21.41], [-2.61, 9.72, 22.13], [-1.28, 9.14, 22.82], [-3.66, 4.65, 23.28], [-0.11, 8.81, 23.86], [-5.21, 7.8, 24.65], [-7.59, 8.05, 6.87], [-7.09, 9.16, 7.75], [-5.57, 9.41, 8.17], [-3.1, 10.19, 8.61], [-4.55, 9.97, 9.29], [-5.14, 6.45, 9.91], [-4.33, 13.77, 10.47], [-4.83, 12.38, 11.1], [-3.69, 11.72, 12.03], [-6.14, 7.82, 11.97], [-2.44, 12.21, 12.93], [-7.86, 8.55, 13.85], [-1.92, 10.99, 13.85], [-7.33, 9.77, 14.76], [-6.11, 9.24, 15.67], [-3.66, 10.3, 15.67], [-4.89, 9.77, 16.58], [-5.41, 6.11, 17.49], [-4.36, 13.44, 17.49], [-4.89, 12.21, 18.41], [-3.68, 11.64, 19.31], [-6.08, 7.71, 19.44], [-2.53, 12.22, 20.28], [-8.0, 8.69, 20.93], [-2.27, 11.15, 21.46], [-7.32, 9.84, 21.83], [-6.15, 9.16, 22.69], [-3.73, 9.8, 23.32], [-5.12, 9.23, 23.91], [-3.87, 13.29, 24.4], [2.18, 3.16, 6.87], [2.69, 4.27, 7.75], [4.2, 4.53, 8.17], [-7.98, 10.19, 8.61], [-9.44, 9.97, 9.29], [-5.14, 11.33, 9.91], [0.55, 4.0, 10.47], [0.06, 2.61, 11.1], [1.2, 1.95, 12.03], [-6.14, 12.7, 11.97], [2.44, 2.44, 12.93], [1.92, 3.66, 13.85], [-6.8, 10.99, 13.85], [2.44, 4.89, 14.76], [3.66, 4.36, 15.67], [-8.55, 10.3, 15.67], [0.0, 0.0, 16.58], [-5.41, 10.99, 17.49], [0.53, 3.66, 17.49], [0.0, 2.44, 18.41], [1.18, 2.07, 19.44], [-6.12, 12.84, 19.22], [-7.24, 12.28, 20.22], [2.3, 3.62, 21.37], [-6.64, 10.96, 20.91], [2.77, 5.02, 22.02], [3.85, 4.82, 23.21], [-8.4, 10.52, 22.8], [-9.35, 9.86, 23.95], [0.61, 4.55, 24.77], [-2.71, 3.16, 6.87], [-2.2, 4.27, 7.75], [-0.68, 4.53, 8.17], [1.79, 5.3, 8.61], [0.33, 5.08, 9.29], [-0.26, 1.56, 9.91], [0.55, 8.88, 10.47], [0.06, 7.49, 11.1], [1.2, 6.84, 12.03], [-1.26, 2.93, 11.97], [2.44, 7.33, 12.93], [-2.97, 3.66, 13.85], [2.97, 6.11, 13.85], [-2.44, 4.89, 14.76], [-1.22, 4.36, 15.67], [1.22, 5.41, 15.67], [0.0, 4.89, 16.58], [-0.53, 1.22, 17.49], [0.53, 8.55, 17.49], [0.0, 7.33, 18.41], [1.25, 6.82, 19.32], [-1.26, 3.06, 19.17], [-2.35, 2.42, 20.16], [-2.75, 3.58, 21.19], [3.28, 6.04, 20.88], [-2.49, 4.82, 22.18], [-1.05, 4.79, 22.88], [1.44, 5.72, 22.58], [0.19, 5.55, 23.58], [-0.11, 7.15, 23.96], [-3.31, 12.89, 37.97], [3.8, 5.79, 37.75], [-5.86, 13.0, 37.1], [2.26, 7.32, 36.09], [2.42, 4.71, 35.5], [-4.03, 13.6, 35.22], [2.07, 7.51, 33.36], [2.93, 4.19, 33.14], [-4.22, 13.8, 32.55], [1.45, 5.68, 31.46], [4.07, 5.51, 30.86], [-4.81, 11.94, 30.63], [1.29, 5.81, 28.76], [4.58, 5.0, 28.49], [-5.03, 12.16, 27.91], [3.1, 6.53, 26.94], [3.25, 3.95, 26.28], [-3.22, 12.71, 26.03], [-2.09, 4.34, 37.97], [-4.75, 7.01, 37.75], [0.25, 9.33, 37.1], [-6.29, 8.54, 36.09], [-1.24, 10.82, 35.5], [-2.8, 5.05, 35.22], [-6.48, 8.73, 33.36], [-0.73, 10.3, 33.14], [-3.0, 5.25, 32.55], [-2.21, 11.79, 31.46], [-4.48, 6.73, 30.86], [1.28, 8.3, 30.68], [-2.4, 11.98, 28.65], [-3.98, 6.29, 28.49], [1.08, 8.59, 28.05], [-5.35, 7.68, 26.65], [-0.37, 9.84, 26.04], [-2.07, 4.21, 26.08], [-5.76, 10.45, 37.97], [1.35, 3.35, 37.75], [-8.3, 10.55, 37.1], [-0.19, 4.88, 36.09], [-0.02, 2.27, 35.5], [-6.47, 11.16, 35.22], [-0.37, 5.07, 33.36], [0.49, 1.75, 33.14], [-6.66, 11.36, 32.55], [-0.99, 3.24, 31.46], [1.62, 3.07, 30.86], [-7.26, 9.5, 30.61], [-1.2, 3.44, 28.78], [2.12, 2.56, 28.43], [-7.47, 9.7, 27.8], [0.61, 4.05, 26.68], [0.72, 1.38, 25.96], [-5.55, 10.33, 25.97], [0.35, 6.79, 37.97], [-2.31, 9.45, 37.75], [-2.19, 6.89, 37.1], [-3.85, 10.99, 36.09], [-3.69, 8.38, 35.5], [-0.36, 7.49, 35.22], [-4.04, 11.17, 33.36], [-3.18, 7.86, 33.14], [-0.56, 7.69, 32.55], [-4.66, 9.34, 31.46], [-2.04, 9.17, 30.86], [-1.16, 5.84, 30.67], [-4.87, 9.52, 28.71], [-1.57, 8.64, 28.53], [-1.37, 6.0, 28.0], [-3.01, 10.09, 26.85], [-2.74, 7.57, 26.19], [0.59, 6.71, 26.43]], "largest_force_eV_per_A": 0.073}, "notes_on_the_results": {"warnings": ["Alone, the slab of SiO₂ has states deep in its gap, as a face that isn't fully reconstructed does. Its bare levels, the dipole and the work may therefore be far from a real surface's, and so may the line-up where the crystals hardly bond.", "TaAs₂ has few states at its Fermi level, which its faces, strain or doping can therefore move, and it's calculated without spin–orbit coupling.", "The joined cell has rearranged, moving an atom of O in SiO₂ by 1.7 Å, and another search could end elsewhere.", "Alone, the slab of SiO₂ has rearranged, moving an atom of O by 1.7 Å. Its bare levels are that slab's, and the work is measured against it."]}, "run_times": ["structure search with the learned potential PET-MAD and D3 (192 atoms): 491 s on 16 vCPUs (AMD EPYC).", "r²SCAN+rVV10 potentials and edges of a bulk crystal in our DFT code (6 atoms): 6 s on 16 vCPUs (AMD EPYC).", "HSE06 band edges of a bulk crystal in our DFT code (6 atoms): 8 s on 16 vCPUs (AMD EPYC).", "r²SCAN+rVV10 relaxation of a slab in our DFT code, 3 runs (72 to 192 atoms): 112 to 628 s each on 16 vCPUs (AMD EPYC).", "r²SCAN+rVV10 single point of a slab in our DFT code (192 atoms): 283 s on 60 vCPUs (AMD EPYC).", "r²SCAN+rVV10 single point of a slab in our DFT code, 2 runs (72 to 120 atoms): 135 to 300 s each on 16 vCPUs (AMD EPYC)."]}